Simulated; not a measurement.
{"property": "local vibrational modes of a defect", "host": "3C-SiC", "formula": "SiC", "defect": "B on a site of C paired with B on a site of Si", "symbol": "B_C–B_Si", "charge": "+1", "space_group_of_the_host": "F-43m", "series": ["Local modes of B on a site of C paired with another defect, in 3C-SiC", "Local modes of B_C–B_Si in 3C-SiC, by charge", "Local modes of B_C–B_Si(+1) across hosts"], "method": "Every value is calculated by DFT, and not measured, in the plane-wave PAW program VASP 6.6.1, and is in the meta-GGA r²SCAN unless it's under another method's name. The cell has 216 sites, on the lattice of r²SCAN in our DFT code, with one mean-value k-point, a cutoff of 500 eV and the PAW files B_GW, C_GW_new and Si. Its charge has a uniform background, and its forces no correction for that. Each run began with a rough one in PBEsol, from neutral atoms, whose mismatch in charge can set off a BRMIX warning there. The form and spin that it starts from were the lowest at this charge in HSE06, in a search of many sites, shapes and spins in our DFT code, on an earlier build, in which this charge is stable for some Fermi levels. That leaves out states whose carrier spreads into the host's bands. Such a search misses a lower form in about 4% of cases. r²SCAN relaxed that start, and moved each light atom (B#1 and B#2) by ±0.02 Å along three axes. The other force constants began as the perfect supercell's in r²SCAN, with guessed springs for new bonds. Those that a local mode needs were then calculated, by further moves along it, until at least 95% of it lay along calculated moves. That analysis is by our own code. To compare methods, the GGAs PBEsol and RPBE were each set to relax the defect in that cell, and to move it there along the highest of those modes, up to three (only the highest of a degenerate set), allowing for a small change in their shape. All keep that one lattice. Each method's own would change its values. There is no dispersion term, spin–orbit coupling, temperature or zero-point expansion of the lattice.", "lab_check": "For modes of heavier atoms, r²SCAN passed a check against 45 measured lines in semiconductors, with none in an oxide. It found no mode for one. Its harmonic values of the rest were 2.0% off on average and 9% at worst, and its changes between defects in one host were 8% off, with the right sign in 269 of the 270 that were over 3%. HSE06 was about 2% off, and PBEsol and RPBE 3 to 4% too low. Over both H and heavier atoms, 45 isotope shifts were 4.6% off. Most of the measured lines were read in abstracts, reviews and tables, and no mode in a gap of the host's bands was among them.", "known_error": "Most defects' modes in such crystals differ by under 3% between this cell and a smaller one. But among those for which the smaller was given up, as here, they differed by up to 15%, and no cell larger than this one was tried. Harder PAW files at 950 eV changed 115 defects' modes by 0.5% on average and 7% at most. Moving every atom changed three defects' by at most 0.2%. A mode near a band's edge can count as local in one cell and not in another, and one can be missed if it's weakly localised, above all in a gap, or if it lies mostly on a displaced neighbour. Under 1,000 cm⁻¹ HSE06's values, which come from its forces, are now and then rough. ", "definitions": "A local mode here lies outside the perfect crystal's phonon bands (over 1% above their top, or in a gap and 2.5% clear of them), and has at least 30% of its kinetic energy on the light atoms and their neighbours. The defect's other atoms may have modes of their own, which are given apart, and only where they were calculated and lie over 2% above the bands. The point group is that of the atoms within about 3 Å of the defect, to 0.05 Å. Modes that it makes degenerate are given as one, at their mean, since the cell's shape and its k-points can split them, and can lower the point group too. Wavenumbers are harmonic unless they're called anharmonic, and are for each element's commonest isotope. Whether a mode shows in infrared absorption or Raman scattering isn't calculated. A light atom's force constants and own wavenumbers are with every other atom held, along its three principal axes, and aren't lines of a spectrum. Its quartiles are those of the wavenumbers among which its kinetic energy along that axis is shared once all atoms move. Inside the host's bands these are rough, since they rest mostly on the perfect crystal's force constants, and are no sharp lines. A small v is a vacancy.", "notes": ["In the search this charge was stable over less than 0.15 eV of Fermi levels in HSE06 and not stable in r²SCAN, so it may not occur in equilibrium.", "In r²SCAN an empty level lies only 0.22 eV above a filled one of the same spin, which can soften its modes too much.", "A smaller cell, of 90 sites, was tried first and given up. A light atom's bond came out 2.1% off the search's.", "In a cell of 90 sites with one k-point its structure, its electrons or its highest mode changed, so the methods aren't compared there, and HSE06 wasn't run.", "Its values may then still depend on the cell's size and the k-points."], "structure_in_r²SCAN": {"shape": "One B lies 0.43 Å from a 4-fold site of Si, with 3 C at 1.64 to 1.65 Å. One B lies on a 4-fold site of C, with 3 Si at 1.92 to 1.96 Å and 1 B at 2.49 Å. Those two atoms are 2.49 Å apart.", "point_group": "C3v", "atoms_Å": {"B#1": "0.000 0.000 0.000", "B#2": "1.453 -1.415 -1.452", "C#3": "-0.764 -1.231 0.764", "C#4": "1.242 0.771 0.760", "C#5": "-0.759 0.771 -1.242", "Si#6": "2.478 -0.154 -2.479", "Si#7": "2.464 -2.484 -0.165", "Si#8": "0.166 -2.484 -2.465", "C#9": "3.526 -3.517 -1.343", "C#10": "1.344 -3.517 -3.526"}, "largest_force_left_eV/Å": 0.003}, "electrons_in_r²SCAN": {"net_spin_μB": 1, "moments_in_the_atoms'_spheres_μB": {"B#2": 0.11}, "least_gap_within_one_spin_at_the_k_point_eV": 0.22, "energies_of_other_net_spins_above_it_unrelaxed_eV": {"3 μB": 1.19}}, "top_of_the_host's_phonon_bands_in_r²SCAN": "965 cm⁻¹, from the force constants of a perfect cell of 216 sites. Those lack the long-range field of the longest longitudinal optical waves, which may lie higher, or in a gap. Without that field a gap among the optical bands can also close, and a mode in it then isn't listed.", "local_modes": [{"r²SCAN_wavenumber_cm⁻¹": 682, "degeneracy": "unclear, as this cell splits it from a partner, or mixes it with another mode, or its partner was missed", "lies": "in the gap between the host's phonon bands, from 644 to 743 cm⁻¹", "shares_of_its_kinetic_energy": {"B#2": 0.2, "C#9": 0.09, "C#10": 0.08, "Si#7": 0.07, "Si#8": 0.07, "C#5": 0.04, "C#4": 0.04}, "moves_for_a_longest_of_1": {"B#1": "0.13 -0.01 0.13", "B#2": "-0.70 0.01 -0.72", "C#3": "0.06 0.00 0.04", "C#4": "0.05 -0.30 -0.27", "C#5": "-0.29 0.32 0.06", "Si#6": "-0.06 0.00 -0.05", "Si#7": "0.18 -0.23 0.22", "Si#8": "0.22 0.24 0.16", "C#9": "-0.48 0.43 0.03", "C#10": "0.03 -0.40 -0.46"}, "changes_of_bonds_with_those_moves": {"B#1–C#5": 0.4, "B#1–C#4": -0.38, "B#2–Si#7": 1.2, "B#2–Si#8": -1.18}, "isotopes_in_r²SCAN": [{"change": "¹⁰B in place of ¹¹B at B#1 and B#2", "wavenumber_cm⁻¹": 688, "shift_cm⁻¹": 5.8}], "by_method_cm⁻¹": {"r²SCAN": 682, "PBEsol": 676, "RPBE": 682}, "methods'_range_as_%_of_their_mean": 0.9}, {"r²SCAN_wavenumber_cm⁻¹": 667, "degeneracy": 2, "split_in_this_cell_into_cm⁻¹": [670, 664], "lies": "in the gap between the host's phonon bands, from 644 to 743 cm⁻¹", "motion": "It's mostly a motion of other atoms, with under a tenth of its kinetic energy on B#1 and B#2.", "shares_of_its_kinetic_energy": {"C#3": 0.2, "C#4": 0.2, "C#5": 0.2, "B#1": 0.09}, "isotopes_in_r²SCAN": [{"change": "¹⁰B in place of ¹¹B at B#1 and B#2", "wavenumber_cm⁻¹": 670, "shift_cm⁻¹": 3.0}], "by_method_cm⁻¹": {"r²SCAN": 670, "PBEsol": 659, "RPBE": 664}, "methods'_range_as_%_of_their_mean": 1.6}], "light_atoms_in_r²SCAN": [{"atom": "B#1", "neighbours_Å": {"C#3": 1.638, "C#5": 1.647, "C#4": 1.647}, "principal_axes": [{"axis": "-0.42 -0.80 0.43", "force_constant_eV/Å²": 21.3, "own_wavenumber_cm⁻¹": 726, "quartiles_cm⁻¹": [530, 670, 910]}, {"axis": "0.71 0.00 0.71", "force_constant_eV/Å²": 20.6, "own_wavenumber_cm⁻¹": 713, "quartiles_cm⁻¹": [530, 660, 880]}, {"axis": "-0.56 0.61 0.56", "force_constant_eV/Å²": 13.6, "own_wavenumber_cm⁻¹": 580, "quartiles_cm⁻¹": [540, 550, 590]}]}, {"atom": "B#2", "neighbours_Å": {"Si#6": 1.922, "Si#7": 1.954, "Si#8": 1.956}, "principal_axes": [{"axis": "0.46 0.77 -0.45", "force_constant_eV/Å²": 24.4, "own_wavenumber_cm⁻¹": 777, "quartiles_cm⁻¹": [760, 850, 880]}, {"axis": "-0.70 0.01 -0.71", "force_constant_eV/Å²": 18.2, "own_wavenumber_cm⁻¹": 670, "quartiles_cm⁻¹": [570, 740, 790]}, {"axis": "0.54 -0.64 -0.55", "force_constant_eV/Å²": 4.9, "own_wavenumber_cm⁻¹": 348, "quartiles_cm⁻¹": [260, 310, 390]}]}], "bonds_by_method_Å": {"mean from B#1 to C#3, C#5 and C#4": {"r²SCAN": 1.644, "PBEsol": 1.642, "RPBE": 1.643}, "mean from B#2 to Si#6, Si#7 and Si#8": {"r²SCAN": 1.944, "PBEsol": 1.957, "RPBE": 1.953}}, "host_crystal": {"primitive_cell_Å": ["2.1783 -2.1783 0.0000", "-2.1783 0.0000 -2.1783", "2.1783 2.1783 0.0000"], "supercell_matrices": {"216 sites": [[-3, 0, 3], [-3, 0, -3], [-3, -6, -3]]}}, "run_times": ["r²SCAN relaxation, force constants and local modes, in VASP, in the small cell (90 atoms): 4,746 s on 16 vCPUs (Intel Xeon).", "r²SCAN relaxation, force constants and local modes, in VASP, in the main cell (216 atoms): 8,536 s on 32 vCPUs (AMD EPYC).", "r²SCAN relaxation and displacements, in VASP, in the small cell (90 atoms): 691 s on 16 vCPUs (AMD EPYC).", "PBEsol relaxation and displacements, in VASP, in the main cell (216 atoms): 1,499 s on 32 vCPUs (AMD EPYC).", "RPBE relaxation and displacements, in VASP, in the main cell (216 atoms): 1,890 s on 32 vCPUs (AMD EPYC).", "r²SCAN single point at another spin, in VASP, in the main cell (216 atoms): 518 s on 32 vCPUs (AMD EPYC)."]}